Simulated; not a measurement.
{"material": "I4/mcm Co₂B(101) on Fm-3m CaS(100)", "family": "metals on semiconductors and insulators", "design": {"substrate": "CaS", "film": "Co2B", "fit": 1}, "method": "One abrupt interface between two stoichiometric slabs in vacuum, at 0 K, with the film strained to the substrate. Indices are on the axes of each space group's standard setting. Each crystal was relaxed beforehand in r²SCAN+rVV10 in VASP. The learned potential PET-MAD ranked its faces and endings, and with D3 chose the arrangement, and but for magnetic metals and some other magnets set the film's thinning and inner displacements and each slab's far face, which DFT holds as they are. r²SCAN+rVV10 in our DFT code (PAW, 480 eV, dipole correction) relaxed up to 6 Å on each side of the interface, and the same atoms of each slab alone, for up to three pairs of endings. The values are those of the pair with the highest work of separation less the cost of its two cuts, which is the potential's less what the bare slabs gain in DFT. Band edges are those of the unstrained bulk crystals in HSE06, plus any spin–orbit shift from r²SCAN in VASP, lined up by the atoms' potentials in each slab's middle, and followed to the interface along any field there.", "check_against_measurements": {"summary": "The barriers were compared with published measurements on 249 pairs, whatever face was measured and with a pair's two barriers related by its measured gap, and were 0.45 eV off for electrons and 0.53 for holes (root mean square), with the largest misses on wide gaps. Their differences between two substrates under one metal beat predicting none, though for electrons only narrowly without the gaps of over 5 eV, but those between two metals on one substrate didn't: they were 0.44 eV off against 0.38, though 70% of those measured at 0.2 eV or more had the right sign. The works were compared with those of 62 pairs, mostly from liquid drops on ceramics or glass and then raised by 28% (the median by which the solid metals' calculated surface energies exceed their liquids' measured surface tensions), and were 0.76 J/m² too high on average, most of all on nitrides, SiC and diamond, and their differences were worse than predicting none (1.04 against 0.54 J/m²). The dipole is unchecked. Where two metals' barriers were calculated to differ by 0.65 eV or more, the measured difference was typically a third of that, so a ranking of metals is the calculation's, and may not hold in real contacts. The 25 electron barriers that were calculated at 0.6 eV or less, with 1.5 eV or more for holes, were 0.5 eV too low on average. About a fifth of the library was added after this comparison: most of its magnets, ordered alloys and semimetals, every crystal of over 24 atoms, and those with Pr, Nd or a noble gas. Eleven electron barriers with those metals, seven of them Cr's, were then 0.77 eV off, or 0.43 without Cr on BN, which was 2.2 eV too low. Three more were stopped unfinished.", "properties": {"electron barrier": {"bar": "missed, with an error in a change of substrate of 0.63 eV, against a bar of 0.40 and 1.31 for predicting no change", "least_change_taken_as_resolved": "0.65 eV"}, "hole barrier": {"bar": "missed, with an error in a change of substrate of 0.80 eV, against a bar of 0.40 and 1.71 for predicting no change", "least_change_taken_as_resolved": "0.8 eV"}}, "failed": {"a barrier's change between two metals on one substrate": "an error of 0.44 eV, against a bar of 0.40 and 0.38 for predicting no change", "work of separation": "an error in a change of 1.04 J/m², against a bar of 0.45 and 0.54 for predicting no change"}}, "known_limit": "Against measurements of liquid metals on crystals with a gap, this method's works of separation did worse than predicting no change. They are those of ideal, clean faces, and can be many times the measured ones, above all on diamond, SiC and nitrides. Our DFT code often warns that a k-mesh, which is shifted off Γ, lacks the crystal's symmetry. For 107 bulk crystals with that warning, the HSE06 gaps were within 0.1 eV of VASP's. Its effect on the slabs is untested.", "warnings": ["Nothing tests how far the two crystals would react in time, or whether this interface could be grown. Other faces, endings or oxygen contents can give very different values."], "substrate": {"formula": "CaS", "space_group": "Fm-3m", "lattice_lengths_A": [5.684, 5.684, 5.684], "face": "(100)", "cells_in_the_ending": 1, "outer_planes_before_relaxing": "CaS, CaS at 2.8 Å", "on_the_relaxed_bare_face": "each element's outermost atom lies at a depth of 0.0 Å for S and 0.1 Å for Ca", "hse06_gap_eV": 3.4, "r2scan_rvv10_gap_without_spin_orbit_coupling_eV": 2.75, "spin_orbit_coupling_included": false, "bare_ionisation_energy_eV": 5.45, "bare_electron_affinity_eV": 2.06}, "film": {"formula": "Co2B", "space_group": "I4/mcm", "lattice_lengths_A": [4.914, 4.914, 4.244], "face": "(101)", "cells_in_the_ending": 1, "outer_planes_before_relaxing": "CoB, Co at 0.5 Å, CoB at 1.7 Å, Co at 2.1 Å", "on_the_relaxed_bare_face": "each element's outermost atom lies at a depth of 0.0 Å for Co and 0.3 Å for B", "note": "The lattice lengths are the unstrained crystal's, and the bare levels the strained film's.", "bare_work_function_eV": 4.54}, "fit": "3 cells of Co₂B(101) on 3 of CaS(100), with [1-1-1] along [011], in 48.5 Å² and 105 atoms; the film is strained by +4.4% and −3.0% in the plane and −0.8% along its normal", "values": {"electron_barrier_eV": 1.23, "hole_barrier_eV": 2.16, "work_of_separation_J_per_m2": 1.37, "shortest_distance_across_A": 2.27, "interface_dipole_eV": 1.25}, "standard_errors": {}, "definitions": {"electron_barrier_eV": "The substrate's conduction edge less the Fermi level.", "hole_barrier_eV": "The Fermi level less the substrate's valence edge.", "work_of_separation_J_per_m2": "The energy to part the interface into two relaxed slabs, with the film still strained.", "shortest_distance_across_A": "The shortest distance between an atom of the substrate and one of the film.", "interface_dipole_eV": "How far joining raises the film's levels against the substrate's, from where a common vacuum level puts them."}, "search": ["the learned potential PET-MAD, with D3's dispersion, relaxed 32 placings, and has a work of separation of 1.50 J/m² for this one", "CaS ends, before relaxing and in one cell of its face, in CaS, CaS at 2.8 Å", "Co₂B ends, before relaxing and in one cell of its face, in CoB, Co at 0.5 Å, CoB at 1.7 Å, Co at 2.1 Å", "the potential has no spin, and was given Ni in place of Co", "in the search, ferromagnetic Co₂B kept its bulk's structure throughout"], "other_endings": [], "bonding": "shortest distance across 2.27 Å (Co–S, the film's atom first); contacts within 1.17 times their covalent radii and 0.7 Å of both atoms' shortest: Co–S 6.2 per nm² at 2.27–2.41 Å, Co–Ca 10.3 per nm² at 2.89–3.16 Å, B–Ca 4.1 per nm² at 2.92–3.04 Å", "structure": {"cell_A": [[4.019, 0.0, 0.0], [0.0, 12.058, 0.0], [0.0, 0.0, 43.2]], "symbols": "Ca S Ca S Ca S Ca S Ca S Ca S Ca S Ca S Ca S Ca S Ca S Ca S Ca S Ca S Ca S Ca S Ca S Ca S Ca S Ca S Ca S Co B Co Co B Co Co B Co Co B Co Co B Co Co B Co Co B Co Co B Co Co B Co Co B Co Co B Co Co B Co Co B Co Co B Co Co B Co Co B Co Co B Co Co B Co Co B Co Co B Co Co B Co", "substrate_atoms": 42, "positions_from_the_learned_potential_A": [[0.0, 12.06, 7.04], [2.01, 2.01, 6.95], [2.01, 2.01, 9.79], [0.0, 12.06, 9.83], [0.0, 0.0, 12.65], [2.01, 2.01, 12.65], [2.01, 2.01, 15.49], [0.0, 0.0, 15.49], [0.0, 0.0, 18.34], [2.01, 2.01, 18.34], [2.01, 2.02, 21.13], [0.03, 12.04, 21.15], [0.09, 0.08, 23.98], [2.02, 2.0, 23.88], [0.0, 4.02, 7.04], [2.01, 6.03, 6.95], [2.01, 6.03, 9.79], [0.0, 4.02, 9.83], [0.0, 4.02, 12.65], [2.01, 6.03, 12.65], [2.01, 6.03, 15.49], [0.0, 4.02, 15.49], [0.0, 4.02, 18.34], [2.01, 6.03, 18.34], [1.97, 6.03, 21.18], [3.99, 4.03, 21.15], [3.95, 3.97, 24.0], [1.77, 5.99, 24.01], [0.0, 8.04, 7.04], [2.01, 10.05, 6.95], [2.01, 10.05, 9.79], [0.0, 8.04, 9.83], [4.02, 8.04, 12.65], [2.01, 10.05, 12.65], [2.01, 10.05, 15.49], [4.02, 8.04, 15.49], [4.02, 8.04, 18.34], [2.01, 10.05, 18.34], [2.05, 10.05, 21.18], [4.01, 8.05, 21.21], [3.97, 8.01, 24.08], [2.25, 10.09, 24.09], [1.69, 11.36, 36.25], [1.49, 1.45, 35.99], [3.53, 0.94, 35.73], [2.33, 2.83, 34.65], [0.35, 2.31, 34.39], [1.49, 0.44, 34.13], [3.42, 1.02, 33.06], [0.54, 11.21, 32.8], [1.25, 2.66, 32.54], [1.38, 0.53, 31.47], [3.42, 0.01, 31.21], [3.22, 2.16, 30.95], [1.13, 2.74, 29.87], [2.27, 0.87, 29.61], [0.3, 0.35, 29.35], [3.11, 2.24, 28.28], [1.13, 1.73, 28.02], [2.27, 11.92, 27.76], [0.18, 0.44, 26.69], [4.0, 2.59, 26.43], [2.03, 2.07, 26.17], [3.03, 7.34, 36.25], [2.83, 9.49, 35.99], [0.86, 8.98, 35.73], [3.67, 10.87, 34.65], [1.69, 10.35, 34.39], [2.83, 8.48, 34.13], [0.74, 9.06, 33.06], [1.88, 7.19, 32.8], [2.58, 10.69, 32.54], [2.72, 8.56, 31.47], [0.74, 8.05, 31.21], [0.54, 10.2, 30.95], [2.47, 10.78, 29.87], [3.61, 8.91, 29.61], [1.64, 8.39, 29.35], [0.43, 10.28, 28.28], [2.47, 9.77, 28.02], [3.61, 7.9, 27.76], [1.52, 8.47, 26.69], [1.32, 10.62, 26.43], [3.37, 10.11, 26.17], [0.35, 3.32, 36.25], [0.15, 5.47, 35.99], [2.19, 4.96, 35.73], [0.99, 6.85, 34.65], [3.03, 6.33, 34.39], [0.15, 4.46, 34.13], [2.08, 5.04, 33.06], [3.22, 3.17, 32.8], [3.92, 6.67, 32.54], [0.04, 4.54, 31.47], [2.08, 4.03, 31.21], [1.88, 6.18, 30.95], [3.81, 6.76, 29.87], [0.93, 4.89, 29.61], [2.98, 4.37, 29.35], [1.77, 6.26, 28.28], [3.81, 5.75, 28.02], [0.93, 3.88, 27.76], [2.86, 4.46, 26.69], [2.66, 6.6, 26.43], [0.69, 6.09, 26.17]], "relaxed_positions_A": [[0.0, 12.06, 7.04], [2.01, 2.01, 6.95], [2.01, 2.01, 9.79], [0.0, 12.06, 9.83], [0.0, 0.0, 12.65], [2.01, 2.01, 12.65], [2.01, 2.01, 15.49], [0.0, 0.0, 15.49], [0.0, 0.0, 18.34], [2.01, 2.01, 18.34], [2.01, 1.98, 21.11], [0.02, 12.01, 21.15], [0.12, -0.03, 23.96], [2.04, 1.94, 23.86], [0.0, 4.02, 7.04], [2.01, 6.03, 6.95], [2.01, 6.03, 9.79], [0.0, 4.02, 9.83], [0.0, 4.02, 12.65], [2.01, 6.03, 12.65], [2.01, 6.03, 15.49], [0.0, 4.02, 15.49], [0.0, 4.02, 18.34], [2.01, 6.03, 18.34], [1.97, 5.99, 21.17], [3.99, 3.98, 21.14], [3.98, 3.9, 23.99], [1.77, 5.91, 23.98], [0.0, 8.04, 7.04], [2.01, 10.05, 6.95], [2.01, 10.05, 9.79], [0.0, 8.04, 9.83], [4.02, 8.04, 12.65], [2.01, 10.05, 12.65], [2.01, 10.05, 15.49], [4.02, 8.04, 15.49], [4.02, 8.04, 18.34], [2.01, 10.05, 18.34], [2.03, 10.0, 21.17], [4.01, 8.0, 21.19], [3.9, 7.9, 24.05], [2.18, 9.97, 24.06], [1.68, 11.37, 36.28], [1.48, 1.47, 36.02], [3.52, 0.95, 35.76], [2.31, 2.84, 34.69], [0.33, 2.32, 34.43], [1.47, 0.46, 34.17], [3.41, 1.03, 33.09], [0.53, 11.22, 32.83], [1.23, 2.67, 32.57], [1.36, 0.54, 31.5], [3.4, 0.02, 31.24], [3.2, 2.17, 30.98], [1.13, 2.77, 29.89], [2.26, 0.88, 29.67], [0.26, 0.41, 29.38], [3.08, 2.28, 28.33], [1.11, 1.82, 27.96], [2.19, 11.98, 27.79], [0.14, 0.46, 26.8], [4.06, 2.53, 26.57], [2.08, 2.12, 26.12], [3.02, 7.36, 36.28], [2.82, 9.5, 36.02], [0.84, 8.99, 35.76], [3.65, 10.88, 34.69], [1.67, 10.36, 34.43], [2.81, 8.49, 34.17], [0.73, 9.07, 33.09], [1.87, 7.2, 32.83], [2.57, 10.71, 32.57], [2.7, 8.58, 31.5], [0.72, 8.06, 31.24], [0.52, 10.21, 30.98], [2.46, 10.8, 29.9], [3.62, 8.89, 29.66], [1.63, 8.44, 29.36], [0.38, 10.31, 28.35], [2.4, 9.83, 28.02], [3.63, 7.96, 27.74], [1.55, 8.54, 26.65], [1.17, 10.7, 26.55], [3.18, 10.32, 26.22], [0.34, 3.34, 36.28], [0.14, 5.49, 36.02], [2.18, 4.97, 35.76], [0.97, 6.86, 34.69], [3.01, 6.34, 34.43], [0.13, 4.47, 34.17], [2.07, 5.05, 33.09], [3.21, 3.18, 32.83], [3.91, 6.69, 32.57], [0.02, 4.56, 31.5], [2.06, 4.04, 31.24], [1.86, 6.19, 30.98], [3.83, 6.78, 29.88], [0.94, 4.9, 29.63], [2.96, 4.42, 29.37], [1.82, 6.31, 28.34], [3.86, 5.8, 27.96], [0.93, 3.92, 27.76], [2.91, 4.46, 26.69], [2.84, 6.56, 26.57], [0.88, 6.11, 26.19]], "largest_force_eV_per_A": 0.044}, "run_times": ["structure search with the learned potential PET-MAD and D3 (105 atoms): 110 s on 16 vCPUs (AMD EPYC).", "r²SCAN+rVV10 potentials and edges of a bulk crystal in our DFT code (2 atoms): 4 s on 16 vCPUs (AMD EPYC).", "HSE06 band edges of a bulk crystal in our DFT code (2 atoms): 10 s on 16 vCPUs (Intel Xeon).", "r²SCAN+rVV10 relaxation of a slab in our DFT code, 3 runs (42 to 105 atoms): 27 to 1,352 s each on 16 vCPUs (AMD EPYC, Intel Xeon).", "r²SCAN+rVV10 single point of a slab in our DFT code (105 atoms): 443 s on 60 vCPUs (AMD EPYC).", "r²SCAN+rVV10 single point of a slab in our DFT code, 2 runs (42 to 63 atoms): 55 to 331 s each on 16 vCPUs (Intel Xeon)."]}